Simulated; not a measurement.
{"material": "Pm-3n Nb₃Pt(100) on Ia-3d Y₃Al₅O₁₂(100)", "family": "metals on semiconductors and insulators", "design": {"substrate": "Y3Al5O12", "film": "Nb3Pt", "fit": 1}, "method": "One abrupt interface between two stoichiometric slabs in vacuum, at 0 K, with the film strained to the substrate. Indices are on the axes of each space group's standard setting. Each crystal was relaxed beforehand in r²SCAN+rVV10 in VASP. The learned potential PET-MAD ranked its faces and endings, and with D3 chose the arrangement, and but for magnetic metals and some other magnets set the film's thinning and inner displacements and each slab's far face, which DFT holds as they are. r²SCAN+rVV10 in our DFT code (PAW, 480 eV, dipole correction) relaxed up to 6 Å on each side of the interface, and the same atoms of each slab alone, for up to three pairs of endings. The values are those of the pair with the highest work of separation less the cost of its two cuts, which is the potential's less what the bare slabs gain in DFT. Band edges are those of the unstrained bulk crystals in HSE06, plus any spin–orbit shift from r²SCAN in VASP, lined up by the atoms' potentials in each slab's middle, and followed to the interface along any field there.", "check_against_measurements": {"summary": "The barriers were compared with published measurements on 249 pairs, whatever face was measured and with a pair's two barriers related by its measured gap, and were 0.45 eV off for electrons and 0.53 for holes (root mean square), with the largest misses on wide gaps. Their differences between two substrates under one metal beat predicting none, though for electrons only narrowly without the gaps of over 5 eV, but those between two metals on one substrate didn't: they were 0.44 eV off against 0.38, though 70% of those measured at 0.2 eV or more had the right sign. The works were compared with those of 62 pairs, mostly from liquid drops on ceramics or glass and then raised by 28% (the median by which the solid metals' calculated surface energies exceed their liquids' measured surface tensions), and were 0.76 J/m² too high on average, most of all on nitrides, SiC and diamond, and their differences were worse than predicting none (1.04 against 0.54 J/m²). The dipole is unchecked. Where two metals' barriers were calculated to differ by 0.65 eV or more, the measured difference was typically a third of that, so a ranking of metals is the calculation's, and may not hold in real contacts. The 25 electron barriers that were calculated at 0.6 eV or less, with 1.5 eV or more for holes, were 0.5 eV too low on average. About a fifth of the library was added after this comparison: most of its magnets, ordered alloys and semimetals, every crystal of over 24 atoms, and those with Pr, Nd or a noble gas. Eleven electron barriers with those metals, seven of them Cr's, were then 0.77 eV off, or 0.43 without Cr on BN, which was 2.2 eV too low. Three more were stopped unfinished.", "properties": {"electron barrier": {"bar": "missed, with an error in a change of substrate of 0.63 eV, against a bar of 0.40 and 1.31 for predicting no change", "least_change_taken_as_resolved": "0.65 eV"}, "hole barrier": {"bar": "missed, with an error in a change of substrate of 0.80 eV, against a bar of 0.40 and 1.71 for predicting no change", "least_change_taken_as_resolved": "0.8 eV"}}, "failed": {"a barrier's change between two metals on one substrate": "an error of 0.44 eV, against a bar of 0.40 and 0.38 for predicting no change", "work of separation": "an error in a change of 1.04 J/m², against a bar of 0.45 and 0.54 for predicting no change"}}, "known_limit": "Against measurements of liquid metals on crystals with a gap, this method's works of separation did worse than predicting no change. They are those of ideal, clean faces, and can be many times the measured ones, above all on diamond, SiC and nitrides.", "warnings": ["Only those faces of Y₃Al₅O₁₂ that have small cells were tried, so it may have one of lower energy.", "Nothing tests how far the two crystals would react in time, or whether this interface could be grown. Other faces, endings or oxygen contents can give very different values."], "caution": "Some of these results are doubtful; see the notes after them.", "substrate": {"formula": "Y3Al5O12", "space_group": "Ia-3d", "lattice_lengths_A": [11.98, 11.98, 11.98], "face": "(100)", "cells_in_the_ending": 1, "outer_planes_before_relaxing": "YAlO, O₃ at 0.6 Å, O₈ at 1.3 Å, Y₄Al₈ at 1.8 Å (the cut goes through a plane of Y₂Al₂O₄, and leaves it partly filled, with YAlO)", "on_the_relaxed_bare_face": "each element's outermost atom lies at a depth of 0.0 Å for O, 0.3 Å for Y and 0.6 Å for Al", "hse06_gap_eV": 6.25, "r2scan_rvv10_gap_without_spin_orbit_coupling_eV": 5.06, "spin_orbit_coupling_included": true, "bare_ionisation_energy_eV": 7.69, "bare_electron_affinity_eV": 1.44}, "film": {"formula": "Nb3Pt", "space_group": "Pm-3n", "lattice_lengths_A": [5.159, 5.159, 5.159], "face": "(100)", "cells_in_the_ending": 1, "outer_planes_before_relaxing": "Nb₂Pt, Nb at 1.3 Å, Nb₂Pt at 2.6 Å", "on_the_relaxed_bare_face": "each element's outermost atom lies at a depth of 0.0 Å for Nb and 0.1 Å for Pt", "note": "The lattice lengths are the unstrained crystal's, and the bare levels the strained film's.", "bare_work_function_eV": 4.35}, "fit": "5 cells of Nb₃Pt(100) on 1 of Y₃Al₅O₁₂(100), with [012] along [001], in 143.5 Å² and 380 atoms; the film is strained by +3.9% and +3.9% in the plane and −2.5% along its normal", "values": {"electron_barrier_eV": 1.76, "hole_barrier_eV": 4.49, "work_of_separation_J_per_m2": 2.31, "shortest_distance_across_A": 2.0, "interface_dipole_eV": 1.15}, "standard_errors": {}, "definitions": {"electron_barrier_eV": "The substrate's conduction edge less the Fermi level.", "hole_barrier_eV": "The Fermi level less the substrate's valence edge.", "work_of_separation_J_per_m2": "The energy to part the interface into two relaxed slabs, with the film still strained.", "shortest_distance_across_A": "The shortest distance between an atom of the substrate and one of the film.", "interface_dipole_eV": "How far joining raises the film's levels against the substrate's, from where a common vacuum level puts them."}, "search": ["the learned potential PET-MAD, with D3's dispersion, relaxed 64 placings of 2 pairs of endings, and has a work of separation of 2.39 J/m² for this one", "Y₃Al₅O₁₂ ends, before relaxing and in one cell of its face, in YAlO, O₃ at 0.6 Å, O₈ at 1.3 Å, Y₄Al₈ at 1.8 Å (the cut goes through a plane of Y₂Al₂O₄, and leaves it partly filled, with YAlO)", "Nb₃Pt ends, before relaxing and in one cell of its face, in Nb₂Pt, Nb at 1.3 Å, Nb₂Pt at 2.6 Å"], "other_endings": ["in the same DFT with Nb₃Pt ending in Nb, Nb₂Pt at 1.3 Å, Nb at 2.6 Å, which ranks 0.31 J/m² behind: electron barrier 1.48 eV, hole barrier 4.76 eV, dipole +1.01 eV and work of separation 2.08 J/m², with a bare work function of 3.94 eV for Nb₃Pt and Nb–O nearest across (its joined cell's furthest atom, of Al, moved 0.55 Å)"], "bonding": "shortest distance across 2.00 Å (Nb–O, the film's atom first); contacts within 1.17 times their covalent radii and 0.7 Å of both atoms' shortest: Nb–O 9.8 per nm² at 2.00–2.54 Å, Pt–Al 1.4 per nm² at 2.42–2.87 Å, Nb–Al 1.4 per nm² at 2.68–2.84 Å, Pt–Y 2.1 per nm² at 2.71–3.09 Å, Nb–Y 2.1 per nm² at 3.09–3.76 Å", "structure": {"cell_A": [[11.98, 0.0, 0.0], [0.0, 11.98, 0.0], [0.0, 0.0, 48.0]], "symbols": "O Y Al O O O O O O O O O O O Y Y Y Y Al Al Al Al Al Al Al Al O O O O O O O O O O O O Y Y Al Al O O O O O O O O O O O O Y Y Y Y Al Al Al Al Al Al Al Al O O O O O O O O O O O O Y Y Al Al O O O O O O O O O O O O Y Y Y Y Al Al Al Al Al Al Al Al O O O O O O O O O O O O Y Y Al Al O O O O O O O O O O O O Y Y Y Y Al Al Al Al Al Al Al Al O O O O O O O O O O O O Y Y Al Al O O O O O O O O O O O O Y Y Y Y Al Al Al Al Al Al Al Al O O O O O O O O O O O O Y Y Al Al O O O O O O O O O O O O Y Y Y Y Al Al Al Al Al Al Al Al O O O O O O O O O O O O Y Y Al Al O O O O O O O O O O O O Y Y Y Y Al Al Al Al Al Al Al Al O O O O O O O O O O O Y Al O Nb Nb Nb Pt Nb Nb Nb Pt Nb Nb Nb Pt Nb Nb Nb Pt Nb Nb Nb Pt Nb Nb Nb Pt Nb Nb Nb Pt Nb Nb Nb Pt Nb Nb Nb Pt Nb Nb Nb Pt Nb Nb Nb Pt Nb Nb Nb Pt Nb Nb Nb Pt Nb Nb Nb Pt Nb Nb Nb Pt Nb Nb Nb Pt Nb Nb Nb Pt Nb Nb Nb Pt Nb Nb Nb Pt Nb Nb Nb Pt Nb Nb Nb Pt Nb Nb Nb Pt Nb Nb Nb Pt Nb Nb Nb Pt Nb Nb Nb Pt", "substrate_atoms": 280, "positions_from_the_learned_potential_A": [[3.44, 8.16, 7.18], [3.05, 6.22, 7.46], [8.24, 7.06, 7.83], [5.26, 6.11, 7.83], [0.71, 5.68, 7.77], [6.47, 0.23, 7.72], [1.26, 9.34, 8.36], [10.67, 3.39, 8.42], [4.76, 2.68, 8.52], [7.06, 8.28, 8.1], [2.22, 1.45, 8.67], [8.18, 5.45, 8.38], [9.74, 7.8, 8.27], [3.8, 10.69, 8.77], [6.05, 10.54, 8.86], [0.18, 7.47, 8.92], [0.06, 1.6, 9.11], [5.93, 4.47, 9.04], [9.35, 9.18, 9.35], [3.05, 2.94, 9.18], [9.17, 2.77, 9.18], [3.1, 9.03, 8.66], [6.03, 1.47, 8.79], [11.92, 4.57, 8.9], [0.69, 10.15, 9.74], [5.76, 7.37, 8.94], [3.47, 4.73, 9.3], [9.76, 1.13, 9.35], [8.44, 10.63, 9.38], [2.39, 7.2, 9.4], [4.72, 8.54, 9.67], [7.38, 2.68, 9.21], [1.11, 3.48, 9.67], [11.03, 9.41, 9.87], [0.58, 11.78, 10.22], [5.48, 0.47, 10.2], [6.52, 6.38, 10.24], [11.26, 5.71, 10.14], [8.96, 5.95, 10.49], [3.12, 0.08, 10.25], [9.02, 11.94, 10.4], [2.94, 5.94, 10.48], [8.68, 8.31, 10.8], [9.31, 3.62, 10.8], [2.22, 9.74, 10.76], [3.35, 2.39, 10.88], [6.37, 10.2, 11.37], [0.38, 7.73, 11.46], [5.65, 4.16, 11.37], [11.59, 1.82, 11.42], [1.75, 5.37, 11.65], [10.18, 11.38, 11.65], [4.16, 6.53, 11.62], [7.82, 0.64, 11.58], [1.49, 2.99, 12.03], [10.5, 8.95, 12.13], [4.47, 9.03, 11.88], [7.47, 2.96, 12.05], [5.96, 6.0, 11.98], [5.99, 0.0, 11.93], [11.97, 5.99, 11.98], [11.98, 0.04, 12.02], [10.47, 3.02, 12.02], [1.44, 8.95, 12.11], [7.48, 8.98, 11.98], [4.51, 2.98, 12.04], [10.19, 6.59, 12.37], [1.76, 0.62, 12.4], [7.78, 5.38, 12.35], [4.2, 11.36, 12.32], [5.64, 1.78, 12.66], [11.58, 4.23, 12.62], [6.32, 7.79, 12.6], [0.32, 10.18, 12.68], [3.36, 3.6, 13.21], [2.63, 8.38, 13.21], [9.35, 2.39, 13.21], [8.62, 9.59, 13.21], [3.0, 5.99, 13.49], [8.99, 0.0, 13.49], [3.0, 0.0, 13.49], [8.99, 5.99, 13.49], [11.37, 0.37, 13.78], [6.6, 11.61, 13.78], [5.38, 5.62, 13.78], [0.61, 6.36, 13.78], [7.2, 3.36, 14.39], [4.78, 9.35, 14.39], [10.77, 8.62, 14.39], [1.21, 2.63, 14.39], [8.38, 7.2, 14.62], [2.39, 10.77, 14.62], [3.6, 1.21, 14.62], [9.59, 4.78, 14.62], [0.0, 4.49, 14.99], [5.99, 1.5, 14.99], [5.99, 7.49, 14.99], [0.0, 10.48, 14.99], [3.0, 3.0, 14.99], [8.99, 8.99, 14.99], [3.0, 8.99, 14.99], [8.99, 3.0, 14.99], [0.0, 7.49, 14.99], [5.99, 10.48, 14.99], [5.99, 4.49, 14.99], [0.0, 1.5, 14.99], [9.59, 10.77, 15.36], [3.6, 7.2, 15.36], [2.39, 4.78, 15.36], [8.38, 1.21, 15.36], [10.77, 2.63, 15.6], [1.21, 8.62, 15.6], [7.2, 9.35, 15.6], [4.78, 3.36, 15.6], [6.6, 5.62, 16.21], [11.37, 6.36, 16.21], [0.61, 0.37, 16.21], [5.38, 11.61, 16.21], [3.0, 0.0, 16.49], [8.99, 5.99, 16.49], [3.0, 5.99, 16.49], [8.99, 0.0, 16.49], [2.63, 2.39, 16.77], [3.36, 9.59, 16.77], [8.62, 3.6, 16.77], [9.35, 8.38, 16.77], [0.37, 4.21, 17.38], [6.36, 1.78, 17.38], [11.61, 10.2, 17.38], [5.62, 7.77, 17.38], [7.77, 11.37, 17.62], [4.21, 5.38, 17.62], [10.2, 0.61, 17.62], [1.78, 6.6, 17.62], [7.49, 8.99, 17.99], [4.49, 3.0, 17.99], [10.48, 3.0, 17.99], [1.5, 8.99, 17.99], [0.0, 0.0, 17.99], [0.0, 5.99, 17.99], [5.99, 0.0, 17.99], [5.99, 5.99, 17.99], [4.49, 8.99, 17.99], [7.49, 3.0, 17.99], [1.5, 3.0, 17.99], [10.48, 8.99, 17.99], [4.21, 0.61, 18.36], [7.77, 6.6, 18.36], [1.78, 11.37, 18.36], [10.2, 5.38, 18.36], [11.61, 7.77, 18.59], [5.62, 10.2, 18.59], [0.37, 1.78, 18.59], [6.36, 4.21, 18.59], [9.35, 9.59, 19.2], [8.62, 2.39, 19.2], [3.36, 8.38, 19.2], [2.63, 3.6, 19.2], [8.99, 0.0, 19.48], [3.0, 5.99, 19.48], [8.99, 5.99, 19.48], [3.0, 0.0, 19.48], [5.38, 6.36, 19.77], [0.61, 5.62, 19.77], [11.37, 11.61, 19.77], [6.6, 0.37, 19.77], [1.21, 9.35, 20.38], [10.77, 3.36, 20.38], [4.78, 2.63, 20.38], [7.2, 8.62, 20.38], [2.39, 1.21, 20.61], [8.38, 4.78, 20.61], [9.59, 7.2, 20.61], [3.6, 10.77, 20.61], [5.99, 10.48, 20.98], [0.0, 7.49, 20.98], [0.0, 1.5, 20.98], [5.99, 4.49, 20.98], [8.99, 8.99, 20.98], [3.0, 3.0, 20.98], [8.99, 3.0, 20.98], [3.0, 8.99, 20.98], [5.99, 1.5, 20.98], [0.0, 4.49, 20.98], [0.0, 10.48, 20.98], [5.99, 7.49, 20.98], [3.6, 4.78, 21.35], [9.59, 1.21, 21.35], [8.38, 10.77, 21.35], [2.39, 7.2, 21.35], [4.78, 8.62, 21.59], [7.2, 2.63, 21.59], [1.21, 3.36, 21.59], [10.77, 9.35, 21.59], [0.61, 11.61, 22.2], [5.38, 0.37, 22.2], [6.6, 6.36, 22.2], [11.37, 5.62, 22.2], [8.99, 5.99, 22.48], [3.0, 0.0, 22.48], [8.99, 0.0, 22.48], [3.0, 5.99, 22.48], [8.62, 8.38, 22.76], [9.35, 3.6, 22.76], [2.63, 9.59, 22.76], [3.36, 2.39, 22.76], [6.3, 10.2, 23.36], [0.35, 7.79, 23.38], [5.61, 4.21, 23.4], [11.65, 1.77, 23.39], [1.79, 5.36, 23.6], [10.22, 11.42, 23.64], [4.19, 6.58, 23.66], [7.75, 0.6, 23.58], [1.5, 3.01, 23.98], [10.48, 9.05, 23.93], [4.47, 8.94, 23.98], [7.47, 2.95, 23.9], [6.0, 6.03, 23.99], [5.95, 11.98, 23.98], [0.01, 5.97, 23.94], [0.06, 0.01, 24.05], [10.51, 2.99, 23.93], [1.49, 9.01, 23.96], [7.45, 8.98, 23.92], [4.48, 3.0, 23.97], [10.19, 6.6, 24.36], [1.82, 0.63, 24.41], [7.76, 5.36, 24.31], [4.17, 11.36, 24.47], [5.55, 1.76, 24.6], [11.6, 4.2, 24.58], [6.35, 7.78, 24.53], [0.4, 10.23, 24.61], [3.37, 3.63, 25.19], [2.58, 8.39, 25.21], [9.37, 2.33, 25.09], [8.57, 9.63, 25.1], [3.0, 5.99, 25.58], [8.98, 0.02, 25.43], [2.96, 0.02, 25.64], [8.93, 5.99, 25.43], [11.5, 0.37, 25.94], [6.61, 11.62, 25.73], [5.48, 5.72, 25.88], [0.64, 6.31, 25.67], [7.2, 3.26, 26.2], [4.74, 9.21, 26.36], [10.75, 8.72, 26.24], [1.21, 2.7, 26.41], [8.31, 7.21, 26.54], [2.39, 10.79, 26.85], [3.48, 1.27, 26.82], [9.52, 4.77, 26.57], [0.01, 4.52, 26.99], [5.87, 1.45, 27.03], [5.87, 7.47, 27.3], [11.97, 10.52, 27.21], [3.01, 3.08, 26.94], [8.93, 9.04, 26.82], [2.93, 8.94, 26.98], [8.96, 2.96, 26.74], [11.94, 7.54, 26.67], [5.95, 10.41, 26.79], [6.08, 4.41, 26.86], [0.09, 1.54, 27.19], [9.47, 10.81, 27.21], [3.56, 7.21, 27.41], [2.4, 4.78, 27.44], [8.3, 1.27, 27.25], [10.63, 2.66, 27.49], [1.16, 8.52, 27.51], [7.18, 9.38, 27.52], [4.76, 3.45, 27.51], [7.01, 4.92, 28.28], [11.43, 6.52, 28.01], [5.09, 11.45, 27.91], [9.22, 6.22, 28.31], [8.76, 11.97, 28.4], [9.38, 8.53, 28.55], [10.34, 5.42, 40.82], [10.34, 2.43, 39.66], [7.96, 3.62, 39.66], [0.76, 4.23, 39.76], [10.35, 5.43, 38.49], [0.16, 3.03, 37.25], [10.95, 0.64, 37.26], [9.15, 3.04, 37.23], [10.35, 5.43, 35.96], [10.36, 2.43, 34.72], [7.95, 3.63, 34.72], [0.77, 4.23, 34.72], [10.38, 5.4, 33.41], [0.14, 3.04, 32.27], [10.94, 0.7, 32.3], [9.16, 2.94, 32.23], [10.35, 5.29, 30.94], [10.4, 2.51, 29.58], [7.89, 3.66, 29.91], [0.79, 4.11, 29.93], [5.54, 7.82, 40.82], [5.55, 4.83, 39.66], [3.17, 6.02, 39.66], [7.94, 6.62, 39.76], [5.56, 7.82, 38.49], [7.35, 5.42, 37.25], [6.16, 3.04, 37.26], [4.36, 5.43, 37.23], [5.56, 7.83, 35.96], [5.57, 4.83, 34.72], [3.16, 6.03, 34.72], [7.96, 6.63, 34.72], [5.49, 7.86, 33.4], [7.43, 5.31, 32.34], [6.09, 3.09, 32.29], [4.28, 5.51, 32.15], [5.23, 8.02, 30.81], [5.33, 4.83, 29.76], [3.04, 6.02, 29.1], [7.39, 6.8, 30.22], [7.94, 0.63, 40.82], [7.95, 9.62, 39.66], [5.56, 10.81, 39.66], [10.34, 11.42, 39.76], [7.95, 0.64, 38.49], [9.75, 10.22, 37.25], [8.56, 7.83, 37.26], [6.76, 10.22, 37.23], [7.96, 0.64, 35.96], [7.96, 9.62, 34.72], [5.55, 10.82, 34.72], [10.35, 11.42, 34.72], [7.92, 0.62, 33.43], [9.68, 10.29, 32.26], [8.64, 7.81, 32.29], [6.77, 10.17, 32.24], [7.97, 0.63, 30.88], [7.78, 9.54, 29.74], [5.49, 10.97, 29.84], [10.58, 11.59, 29.94], [3.15, 3.03, 40.82], [3.16, 0.04, 39.66], [0.77, 1.23, 39.66], [5.55, 1.83, 39.76], [3.16, 3.03, 38.49], [4.96, 0.63, 37.25], [3.76, 10.23, 37.26], [1.96, 0.64, 37.23], [3.16, 3.04, 35.96], [3.17, 0.04, 34.72], [0.76, 1.24, 34.72], [5.56, 1.84, 34.72], [3.16, 3.06, 33.37], [4.89, 0.64, 32.23], [3.72, 10.27, 32.25], [2.01, 0.65, 32.25], [3.18, 2.97, 30.76], [3.02, 11.93, 28.8], [0.84, 1.17, 29.87], [5.66, 1.87, 29.97], [0.75, 10.22, 40.82], [0.76, 7.22, 39.66], [10.36, 8.42, 39.66], [3.15, 9.02, 39.76], [0.76, 10.22, 38.49], [2.56, 7.82, 37.25], [1.37, 5.43, 37.26], [11.55, 7.83, 37.23], [0.77, 10.23, 35.96], [0.77, 7.22, 34.72], [10.35, 8.42, 34.72], [3.16, 9.02, 34.72], [0.76, 10.2, 33.4], [2.53, 7.83, 32.17], [1.43, 5.44, 32.14], [11.66, 7.69, 32.28], [0.91, 10.32, 30.79], [0.8, 7.42, 29.5], [10.52, 8.71, 30.16], [3.11, 9.22, 29.77]], "relaxed_positions_A": [[3.44, 8.16, 7.18], [3.05, 6.22, 7.46], [8.24, 7.06, 7.83], [5.26, 6.11, 7.83], [0.71, 5.68, 7.77], [6.47, 0.23, 7.72], [1.26, 9.34, 8.36], [10.67, 3.39, 8.42], [4.76, 2.68, 8.52], [7.06, 8.28, 8.1], [2.22, 1.45, 8.67], [8.18, 5.45, 8.38], [9.74, 7.8, 8.27], [3.8, 10.69, 8.77], [6.05, 10.54, 8.86], [0.18, 7.47, 8.92], [0.06, 1.6, 9.11], [5.93, 4.47, 9.04], [9.35, 9.18, 9.35], [3.05, 2.94, 9.18], [9.17, 2.77, 9.18], [3.1, 9.03, 8.66], [6.03, 1.47, 8.79], [11.92, 4.57, 8.9], [0.69, 10.15, 9.74], [5.76, 7.37, 8.94], [3.47, 4.73, 9.3], [9.76, 1.13, 9.35], [8.44, 10.63, 9.38], [2.39, 7.2, 9.4], [4.72, 8.54, 9.67], [7.38, 2.68, 9.21], [1.11, 3.48, 9.67], [11.03, 9.41, 9.87], [0.58, 11.78, 10.22], [5.48, 0.47, 10.2], [6.52, 6.38, 10.24], [11.26, 5.71, 10.14], [8.96, 5.95, 10.49], [3.12, 0.08, 10.25], [9.02, 11.94, 10.4], [2.94, 5.94, 10.48], [8.68, 8.31, 10.8], [9.31, 3.62, 10.8], [2.22, 9.74, 10.76], [3.35, 2.39, 10.88], [6.37, 10.2, 11.37], [0.38, 7.73, 11.46], [5.65, 4.16, 11.37], [11.59, 1.82, 11.42], [1.75, 5.37, 11.65], [10.18, 11.38, 11.65], [4.16, 6.53, 11.62], [7.82, 0.64, 11.58], [1.49, 2.99, 12.03], [10.5, 8.95, 12.13], [4.47, 9.03, 11.88], [7.47, 2.96, 12.05], [5.96, 6.0, 11.98], [5.99, 0.0, 11.93], [11.97, 5.99, 11.98], [11.98, 0.04, 12.02], [10.47, 3.02, 12.02], [1.44, 8.95, 12.11], [7.48, 8.98, 11.98], [4.51, 2.98, 12.04], [10.19, 6.59, 12.37], [1.76, 0.62, 12.4], [7.78, 5.38, 12.35], [4.2, 11.36, 12.32], [5.64, 1.78, 12.66], [11.58, 4.23, 12.62], [6.32, 7.79, 12.6], [0.32, 10.18, 12.68], [3.36, 3.6, 13.21], [2.63, 8.38, 13.21], [9.35, 2.39, 13.21], [8.62, 9.59, 13.21], [3.0, 5.99, 13.49], [8.99, 0.0, 13.49], [3.0, 0.0, 13.49], [8.99, 5.99, 13.49], [11.37, 0.37, 13.78], [6.6, 11.61, 13.78], [5.38, 5.62, 13.78], [0.61, 6.36, 13.78], [7.2, 3.36, 14.39], [4.78, 9.35, 14.39], [10.77, 8.62, 14.39], [1.21, 2.63, 14.39], [8.38, 7.2, 14.62], [2.39, 10.77, 14.62], [3.6, 1.21, 14.62], [9.59, 4.78, 14.62], [0.0, 4.49, 14.99], [5.99, 1.5, 14.99], [5.99, 7.49, 14.99], [0.0, 10.48, 14.99], [3.0, 3.0, 14.99], [8.99, 8.99, 14.99], [3.0, 8.99, 14.99], [8.99, 3.0, 14.99], [0.0, 7.49, 14.99], [5.99, 10.48, 14.99], [5.99, 4.49, 14.99], [0.0, 1.5, 14.99], [9.59, 10.77, 15.36], [3.6, 7.2, 15.36], [2.39, 4.78, 15.36], [8.38, 1.21, 15.36], [10.77, 2.63, 15.6], [1.21, 8.62, 15.6], [7.2, 9.35, 15.6], [4.78, 3.36, 15.6], [6.6, 5.62, 16.21], [11.37, 6.36, 16.21], [0.61, 0.37, 16.21], [5.38, 11.61, 16.21], [3.0, 0.0, 16.49], [8.99, 5.99, 16.49], [3.0, 5.99, 16.49], [8.99, 0.0, 16.49], [2.63, 2.39, 16.77], [3.36, 9.59, 16.77], [8.62, 3.6, 16.77], [9.35, 8.38, 16.77], [0.37, 4.21, 17.38], [6.36, 1.78, 17.38], [11.61, 10.2, 17.38], [5.62, 7.77, 17.38], [7.77, 11.37, 17.62], [4.21, 5.38, 17.62], [10.2, 0.61, 17.62], [1.78, 6.6, 17.62], [7.49, 8.99, 17.99], [4.49, 3.0, 17.99], [10.48, 3.0, 17.99], [1.5, 8.99, 17.99], [0.0, 0.0, 17.99], [0.0, 5.99, 17.99], [5.99, 0.0, 17.99], [5.99, 5.99, 17.99], [4.49, 8.99, 17.99], [7.49, 3.0, 17.99], [1.5, 3.0, 17.99], [10.48, 8.99, 17.99], [4.21, 0.61, 18.36], [7.77, 6.6, 18.36], [1.78, 11.37, 18.36], [10.2, 5.38, 18.36], [11.61, 7.77, 18.59], [5.62, 10.2, 18.59], [0.37, 1.78, 18.59], [6.36, 4.21, 18.59], [9.35, 9.59, 19.2], [8.62, 2.39, 19.2], [3.36, 8.38, 19.2], [2.63, 3.6, 19.2], [8.99, 0.0, 19.48], [3.0, 5.99, 19.48], [8.99, 5.99, 19.48], [3.0, 0.0, 19.48], [5.38, 6.36, 19.77], [0.61, 5.62, 19.77], [11.37, 11.61, 19.77], [6.6, 0.37, 19.77], [1.21, 9.35, 20.38], [10.77, 3.36, 20.38], [4.78, 2.63, 20.38], [7.2, 8.62, 20.38], [2.39, 1.21, 20.61], [8.38, 4.78, 20.61], [9.59, 7.2, 20.61], [3.6, 10.77, 20.61], [5.99, 10.48, 20.98], [0.0, 7.49, 20.98], [0.0, 1.5, 20.98], [5.99, 4.49, 20.98], [8.99, 8.99, 20.98], [3.0, 3.0, 20.98], [8.99, 3.0, 20.98], [3.0, 8.99, 20.98], [5.99, 1.5, 20.98], [0.0, 4.49, 20.98], [0.0, 10.48, 20.98], [5.99, 7.49, 20.98], [3.6, 4.78, 21.35], [9.59, 1.21, 21.35], [8.38, 10.77, 21.35], [2.39, 7.2, 21.35], [4.78, 8.62, 21.59], [7.2, 2.63, 21.59], [1.21, 3.36, 21.59], [10.77, 9.35, 21.59], [0.61, 11.61, 22.2], [5.38, 0.37, 22.2], [6.6, 6.36, 22.2], [11.37, 5.62, 22.2], [8.99, 5.99, 22.48], [3.0, 0.0, 22.48], [8.99, 0.0, 22.48], [3.0, 5.99, 22.48], [8.62, 8.38, 22.76], [9.35, 3.6, 22.76], [2.63, 9.59, 22.76], [3.36, 2.39, 22.76], [6.31, 10.21, 23.36], [0.36, 7.79, 23.37], [5.62, 4.21, 23.39], [11.65, 1.77, 23.38], [1.79, 5.37, 23.6], [10.22, 11.42, 23.63], [4.19, 6.59, 23.64], [7.74, 0.6, 23.58], [1.5, 3.02, 23.99], [10.48, 9.05, 23.94], [4.48, 8.94, 24.0], [7.47, 2.94, 23.91], [5.99, 6.03, 23.98], [5.95, 11.98, 24.0], [0.01, 5.97, 23.94], [0.05, 0.01, 24.05], [10.51, 2.99, 23.93], [1.49, 9.0, 23.97], [7.45, 8.99, 23.93], [4.49, 3.0, 23.96], [10.2, 6.6, 24.36], [1.82, 0.61, 24.42], [7.76, 5.37, 24.32], [4.17, 11.37, 24.47], [5.56, 1.76, 24.61], [11.6, 4.21, 24.58], [6.36, 7.79, 24.52], [0.41, 10.22, 24.6], [3.37, 3.63, 25.17], [2.58, 8.39, 25.22], [9.38, 2.33, 25.09], [8.57, 9.64, 25.11], [3.01, 6.0, 25.59], [8.97, 0.01, 25.45], [2.96, 0.01, 25.65], [8.94, 6.0, 25.44], [11.49, 0.36, 25.92], [6.59, 11.61, 25.75], [5.43, 5.72, 25.82], [0.64, 6.31, 25.68], [7.2, 3.27, 26.2], [4.74, 9.2, 26.38], [10.75, 8.75, 26.25], [1.21, 2.71, 26.37], [8.34, 7.24, 26.54], [2.41, 10.78, 26.88], [3.46, 1.26, 26.85], [9.52, 4.77, 26.58], [0.03, 4.54, 27.03], [5.86, 1.46, 27.06], [5.91, 7.42, 27.31], [12.0, 10.52, 27.22], [3.02, 3.09, 26.91], [8.93, 9.05, 26.83], [2.93, 8.92, 26.99], [8.97, 2.97, 26.74], [11.94, 7.55, 26.67], [5.93, 10.4, 26.82], [6.05, 4.42, 26.79], [0.09, 1.54, 27.14], [9.45, 10.82, 27.26], [3.57, 7.18, 27.46], [2.4, 4.77, 27.44], [8.31, 1.28, 27.23], [10.65, 2.67, 27.47], [1.16, 8.5, 27.52], [7.18, 9.37, 27.54], [4.77, 3.46, 27.46], [6.87, 5.12, 28.18], [11.41, 6.54, 27.99], [5.09, 11.44, 27.95], [9.19, 6.21, 28.34], [8.82, 12.05, 28.43], [9.36, 8.53, 28.57], [10.37, 5.41, 40.88], [10.38, 2.41, 39.72], [8.0, 3.61, 39.72], [0.79, 4.21, 39.82], [10.39, 5.41, 38.54], [0.2, 3.01, 37.31], [10.99, 0.62, 37.31], [9.19, 3.02, 37.28], [10.39, 5.42, 36.02], [10.4, 2.42, 34.78], [7.99, 3.62, 34.78], [0.81, 4.22, 34.78], [10.39, 5.39, 33.46], [0.18, 3.03, 32.32], [10.98, 0.67, 32.36], [9.26, 2.89, 32.25], [10.44, 5.3, 31.01], [10.42, 2.48, 29.57], [7.9, 3.64, 29.96], [0.86, 4.12, 29.98], [5.58, 7.8, 40.88], [5.59, 4.81, 39.72], [3.21, 6.0, 39.72], [7.98, 6.61, 39.82], [5.59, 7.81, 38.54], [7.39, 5.41, 37.31], [6.2, 3.02, 37.31], [4.4, 5.41, 37.28], [5.6, 7.81, 36.02], [5.6, 4.81, 34.78], [3.2, 6.01, 34.78], [7.99, 6.61, 34.78], [5.56, 7.85, 33.43], [7.5, 5.24, 32.41], [6.17, 3.02, 32.33], [4.29, 5.45, 32.14], [5.23, 7.94, 30.84], [5.41, 4.78, 29.74], [3.03, 5.97, 29.19], [7.44, 6.78, 30.32], [7.98, 0.62, 40.88], [7.99, 9.6, 39.72], [5.6, 10.8, 39.72], [10.38, 11.4, 39.82], [7.99, 0.62, 38.54], [9.79, 10.2, 37.31], [8.59, 7.81, 37.31], [6.79, 10.21, 37.28], [8.0, 0.62, 36.02], [8.0, 9.6, 34.78], [5.59, 10.8, 34.78], [10.39, 11.4, 34.78], [7.95, 0.59, 33.47], [9.74, 10.23, 32.29], [8.68, 7.82, 32.35], [6.81, 10.19, 32.23], [8.01, 0.6, 30.92], [7.77, 9.51, 29.73], [5.47, 10.94, 29.89], [10.59, 11.53, 29.98], [3.19, 3.01, 40.88], [3.19, 0.02, 39.72], [0.81, 1.21, 39.72], [5.59, 1.81, 39.82], [3.2, 3.02, 38.54], [4.99, 0.62, 37.31], [3.8, 10.21, 37.31], [2.0, 0.62, 37.28], [3.2, 3.02, 36.02], [3.21, 0.02, 34.78], [0.8, 1.22, 34.78], [5.6, 1.82, 34.78], [3.19, 3.03, 33.42], [4.91, 0.62, 32.3], [3.75, 10.27, 32.3], [2.05, 0.62, 32.21], [3.22, 2.97, 30.8], [3.03, 11.98, 28.87], [0.79, 1.18, 29.87], [5.6, 1.84, 30.02], [0.79, 10.2, 40.88], [0.8, 7.21, 39.72], [10.39, 8.4, 39.72], [3.19, 9.0, 39.82], [0.8, 10.2, 38.54], [2.6, 7.8, 37.31], [1.41, 5.42, 37.31], [11.59, 7.81, 37.28], [0.81, 10.21, 36.02], [0.81, 7.21, 34.78], [10.38, 8.41, 34.78], [3.2, 9.01, 34.78], [0.8, 10.22, 33.46], [2.57, 7.79, 32.24], [1.46, 5.43, 32.23], [11.72, 7.76, 32.31], [0.95, 10.26, 30.85], [0.77, 7.36, 29.52], [10.51, 8.64, 30.19], [3.12, 9.16, 29.84]], "largest_force_eV_per_A": 0.078}, "notes_on_the_results": {"warnings": ["Y₃Al₅O₁₂'s bare levels, and so the dipole, are those of its partly filled plane, and may be far from a real surface's. So may the line-up, where the crystals hardly bond."]}, "run_times": ["structure search with the learned potential PET-MAD and D3 (380 atoms): 1,325 s on 16 vCPUs (Intel Xeon).", "r²SCAN+rVV10 potentials and edges of a bulk crystal in our DFT code (80 atoms): 13 s on 16 vCPUs (AMD EPYC).", "HSE06 band edges of a bulk crystal in our DFT code (80 atoms): 28 s on 60 vCPUs (AMD EPYC).", "r²SCAN+rVV10 relaxation of a slab in our DFT code, 2 runs (380 atoms): 1,626 to 2,285 s each on 60 vCPUs (AMD EPYC).", "r²SCAN+rVV10 single point of a slab in our DFT code, 2 runs (380 atoms): 369 to 927 s each on 60 vCPUs (AMD EPYC, Intel Xeon).", "r²SCAN+rVV10 relaxation of a slab in our DFT code, 4 runs (100 to 280 atoms): 214 to 891 s each on 16 vCPUs (Intel Xeon).", "r²SCAN+rVV10 single point of a slab in our DFT code, 3 runs (100 to 280 atoms): 104 to 176 s each on 16 vCPUs (Intel Xeon).", "r²SCAN+rVV10 relaxation of a slab in our DFT code, with no result as it stopped with an error, 4 runs: 756 to 1,029 s each on 16 vCPUs (Intel Xeon).", "r²SCAN+rVV10 single point of a slab in our DFT code, with no result as it stopped with an error, 4 runs: 748 to 942 s each on 16 vCPUs (Intel Xeon)."]}